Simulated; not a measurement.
{"property": "nucleation of a metal on a surface: a small cluster, flat against heaped", "metal": "Pt", "atoms": 5, "substrate": "bare θ-TaN(0001), ending in Ta", "series": ["Pt clusters on bare θ-TaN(0001), ending in Ta, by the number of atoms", "Clusters of 5 atoms on bare θ-TaN(0001), ending in Ta, by the metal", "Clusters of 5 Pt atoms, by the substrate"], "slab": "The slab was cut from the bulk crystal, with 7 atomic layers, and Ta outermost on both sides. The lowest 3 are held at the bulk's places. Its cell has 84 atoms. θ-TaN has the structure of WC, and isn't the usual hexagonal phase, ε. Barrier films are mostly cubic or amorphous.", "method": "Plane-wave PAW DFT, with a dipole correction, a 3×3 k-mesh and 0.15 eV of Gaussian smearing, from which the energies are extrapolated to none. PBEsol (cutoff 510 eV) chose the structures. r²SCAN+rVV10 (570 eV) and RPBE (510 eV) relaxed those again wherever they give a value, with no wider search. All are on r²SCAN+rVV10's lattice. In the DFT code each final energy had a search for lower electronic states with collinear spins, which doesn't try every magnetic order. There is no spin–orbit, zero-point or thermal term, and no vibrations were calculated. The free atom is in each method's lowest state, which needn't be the real atom's.", "search": "The learned potentials PET-MAD-S v1.6.0 and PET-OMat-S v1.0.0 (with D3) and a third one relaxed 470 random, grown and altered starts, and any that split or came within 4.3 Å of its periodic image was dropped. PBEsol at 450 eV on a 2×2 k-mesh shifted off Γ began to relax 19 of their low structures, and went on with 4, of which 3 had the full settings. A potential also chose some of the relaxations' steps, but every structure here ends on DFT's own forces (at most 0.06 eV/Å, or 0.08 in the other relaxed methods).", "definitions": "A cluster is heaped if an atom sits on top of others, or stands over 1.2 Å above one and clearly further from the slab, so an upright one counts. Any other is called flat, and can be tilted, puckered or even three-dimensional. Either may be a saddle. One under which a bond of the slab has parted counts apart, as reacted. Reactions, alloying and defects weren't searched for. But for their difference, the energies are of the lower of flat and heaped, and a positive binding is a gain.", "known_errors": "This method missed our own marks against measurements. In r²SCAN+rVV10, dimers' binding on metals had a median error of 47% (0.09 eV; always guessing the measured median gives 34%), too strong in 6 of 14, with the right sign in 10 of 11 changes over 0.1 eV. Lone atoms' binding, nearly all on metals, had a median error of 26% (0.53 eV; always guessing the measured median gives 15%), too strong in 21 of 26, with the right sign in 48 of 62 changes over 0.1 eV. Whether the flat cluster of six is the lower gave the observed wetting in 50 of 59 pairs, and wrongly said 'wets' in 9 and 'does not wet' in 0, while guessing that metals alone are wetted gets 50. No nitride, silica or passivated face was among these. A search of twice the effort from another seed, on 25 random pairs of this sort, ended over 0.1 eV lower for 8 of 129 structures and as much higher for 1 (by at most 1.2 eV, or 11% of that one's binding against free atoms). It found 6 forms that the first hadn't, and missed 3. With a denser mesh (and a metal one layer thicker) or a wider sheet, the binding per atom of 12 clusters of four against free atoms moved by at most 0.09 eV (2%). Heaped less flat moved by at most 0.11 eV (10% of its mean size), but for one case whose new search missed the lowest heap, by 2.0 eV.", "doubts": ["Some of these results are doubtful; see the notes after them."], "energies_eV": {"heaped less flat, for the whole cluster (positive if flat is lower)": {"PBEsol": 2.55, "r²SCAN+rVV10": 2.74, "RPBE": 2.41}, "binding per atom, against lone adatoms": {"PBEsol": -0.01, "r²SCAN+rVV10": 0.01, "RPBE": -0.12}, "binding of the last atom, against a lone adatom": {"PBEsol": 0.0, "r²SCAN+rVV10": 0.03, "RPBE": -0.14}, "energy per atom over the bulk metal": {"PBEsol": -1.31, "r²SCAN+rVV10": -1.4, "RPBE": -1.55}, "binding per atom, against free atoms": {"PBEsol": 7.72, "r²SCAN+rVV10": 7.51, "RPBE": 6.37}, "binding against two clusters, of 3 and 2 atoms": {"PBEsol": 0.14, "r²SCAN+rVV10": 0.21, "RPBE": -0.03}}, "agreement_on_the_sign": {"heaped less flat, for the whole cluster (positive if flat is lower)": "all 3 methods agree", "binding per atom, against lone adatoms": "too close to tell, as a value is within 0.04 eV of zero"}, "structures_in_PBEsol": {"surface_cell_ang": [[10.15, 0.0], [-5.07, 8.79]], "flat": {"shape": "a line", "raised_atoms": 0, "distances_between_neighbours_ang": [2.84, 2.84, 2.91, 2.91], "each_atom's_nearest_in_the_slab_ang": ["Ta 2.53, Ta 2.54, Ta 2.64", "Ta 2.56, Ta 2.59, Ta 2.66", "Ta 2.55, Ta 2.63, Ta 2.63", "Ta 2.56, Ta 2.59, Ta 2.66", "Ta 2.53, Ta 2.54, Ta 2.64"], "heights_over_the_clean_slab's_highest_atom_but_H_ang": [1.92, 1.97, 1.97, 1.97, 1.92], "largest_move_of_a_slab_atom_but_H_ang": 0.06, "bader_charge_e": -4.11, "atoms'_Hirshfeld_moments_muB": [0.0, 0.0, 0.0, 0.0, 0.0], "moment_of_the_cell_muB": 0.0, "work_function_eV": 4.05, "binding_within_the_cluster_lifted_off_and_frozen_eV": 8.89, "binding_of_that_frozen_cluster_to_the_slab_eV": 29.73, "distance_to_its_periodic_image_ang": 5.1, "atoms_from_its_middle_ang": ["Pt 0.00 5.75 -0.03", "Pt 0.00 2.84 0.02", "Pt 0.00 0.00 0.02", "Pt 0.00 -2.84 0.02", "Pt 0.00 -5.75 -0.03"], "nearest_slab_atoms_ang": ["Ta 1.65 5.86 -1.94", "Ta 1.65 -5.86 -1.94", "Ta -0.95 -4.37 -1.94", "Ta -0.95 4.37 -1.94", "Ta 1.67 0.00 -1.92", "Ta 1.67 -2.91 -1.92", "Ta 1.67 2.91 -1.92", "Ta -0.97 -1.45 -1.94", "Ta -0.97 1.45 -1.94", "Ta -0.92 7.34 -1.93", "Ta -0.92 -7.34 -1.93", "N -0.07 -5.87 -3.39", "N -0.07 5.87 -3.39"]}, "heaped": {"shape": "three-dimensional", "raised_atoms": 1, "distances_between_neighbours_ang": [2.58, 2.58, 2.59, 2.92, 2.96, 3.02, 3.04], "each_atom's_nearest_in_the_slab_ang": ["Ta 2.52, Ta 2.57, Ta 2.58", "Ta 2.57, Ta 2.58, Ta 2.61", "Ta 2.61, Ta 2.62, Ta 2.62", "Ta 2.56, Ta 2.57, Ta 2.63", "Ta 3.88"], "heights_over_the_clean_slab's_highest_atom_but_H_ang": [1.91, 1.95, 1.99, 1.95, 3.88], "largest_move_of_a_slab_atom_but_H_ang": 0.06, "bader_charge_e": -3.44, "atoms'_Hirshfeld_moments_muB": [0.0, 0.0, 0.0, 0.0, 0.0], "moment_of_the_cell_muB": 0.0, "work_function_eV": 4.68, "binding_within_the_cluster_lifted_off_and_frozen_eV": 13.25, "binding_of_that_frozen_cluster_to_the_slab_eV": 22.82, "distance_to_its_periodic_image_ang": 5.0, "atoms_from_its_middle_ang": ["Pt 0.75 3.53 -0.43", "Pt 0.72 -2.35 -0.39", "Pt 0.68 0.61 -0.34", "Pt -1.94 -0.88 -0.39", "Pt -0.22 -0.91 1.54"], "nearest_slab_atoms_ang": ["Ta 2.41 3.52 -2.32", "Ta -2.72 -2.37 -2.31", "Ta 2.42 -2.30 -2.31", "Ta -0.21 2.08 -2.32", "Ta -2.72 0.64 -2.31", "Ta -0.16 5.03 -2.31", "Ta -0.16 -3.82 -2.32", "Ta -0.17 -0.86 -2.33", "Ta 2.42 0.60 -2.30", "N 0.68 3.54 -3.77", "N -1.87 -0.86 -3.77", "N 0.69 -2.32 -3.78"]}}, "lone_adatom": {"binding_against_the_free_atom_eV": {"PBEsol": 7.73, "r²SCAN+rVV10": 7.51, "RPBE": 6.49}, "in_PBEsol": {"each_atom's_nearest_in_the_slab_ang": ["Ta 2.56, Ta 2.56, Ta 2.56"], "heights_over_the_clean_slab's_highest_atom_but_H_ang": [1.9], "largest_move_of_a_slab_atom_but_H_ang": 0.04, "bader_charge_e": -0.9, "atoms'_Hirshfeld_moments_muB": [0.0], "moment_of_the_cell_muB": 0.0, "work_function_eV": 4.74}}, "free_atom's_unpaired_electrons": {"PBEsol": 2.0, "r²SCAN+rVV10": 2.0, "RPBE": 2.0}, "bulk_metal_cohesive_energy_eV": {"PBEsol": 6.41, "r²SCAN+rVV10": 6.11, "RPBE": 4.83}, "clean_slab_in_PBEsol": {"work_function_eV": 5.13}, "other_runs": "Those of the lone adatom, the clean slab and the other references are in this pair's record of two atoms, and each smaller cluster's in its own.", "notes_on_the_results": {"doubts": ["The program questioned the state or energy of the flat cluster of 4 in r²SCAN+rVV10 (unconfirmed_state), the heaped cluster of 4 in r²SCAN+rVV10 (unconfirmed_state), the flat cluster in r²SCAN+rVV10 (unconfirmed_state), the heaped cluster in r²SCAN+rVV10 (unconfirmed_state), the free atom in PBEsol (fractionally_occupied_shell) and the clean slab in r²SCAN+rVV10 (lower_energy_magnetic_state, unconfirmed_state).", "The clean slab is magnetic in r²SCAN+rVV10, which may be an artefact, and the energies there include whatever of that magnetism the metal quenches."]}, "run_times": ["relaxations with a learned potential, and not DFT, 5 runs (89 atoms): 1 to 18 s each on one shared H100.", "search for a cluster's structures on the learned potential PET-MAD-S v1.6.0 (89 atoms): 515 s on 8 vCPUs (AMD EPYC).", "search for a cluster's structures on the learned potential PET-OMat-S v1.0.0 (89 atoms): 490 s on 8 vCPUs (AMD EPYC).", "PBEsol points of a first look at a cluster, in the DFT code, 9 runs (89 atoms): 106 to 187 s each on 8 vCPUs (AMD EPYC, Intel Xeon).", "PBEsol points of a first look at a cluster (first steps chosen on PET-MAD-S v1.6.0, corrected to them), in the DFT code, 5 runs (89 atoms): 128 to 340 s each on 8 vCPUs (AMD EPYC, Intel Xeon).", "PBEsol points of a first look at a cluster (first steps chosen on PET-OMat-S v1.0.0, corrected to them), in the DFT code, 5 runs (89 atoms): 119 to 348 s each on 8 vCPUs (AMD EPYC, Intel Xeon).", "PBEsol points that relax a cluster, with the search for lower states (first steps chosen on PET-MAD-S v1.6.0, corrected to them), in the DFT code (89 atoms): 1,092 s on 16 vCPUs (AMD EPYC 9755).", "PBEsol points that relax a cluster, with the search for lower states (first steps chosen on PET-OMat-S v1.0.0, corrected to them), in the DFT code (89 atoms): 2,027 s on 16 vCPUs (Intel Xeon).", "PBEsol points that relax a cluster, with the search for lower states, in the DFT code (89 atoms): 608 s on 16 vCPUs (AMD EPYC).", "r²SCAN+rVV10 points that relax a cluster, with the search for lower states (first steps chosen on PET-MAD-S v1.6.0, corrected to them), in the DFT code (89 atoms): 9,348 s on 16 vCPUs (AMD EPYC 9755).", "RPBE points that relax a cluster, with the search for lower states (first steps chosen on PET-MAD-S v1.6.0, corrected to them), in the DFT code (89 atoms): 1,016 s on 16 vCPUs (Intel Xeon 6975P-C).", "PBEsol single points of a cluster lifted off its slab, with the search for lower states, in the DFT code, 2 runs (5 atoms): 75 to 143 s each on 8 vCPUs (AMD EPYC).", "r²SCAN+rVV10 points that relax a cluster, with the search for lower states (first steps chosen on PET-OMat-S v1.0.0, corrected to them), in the DFT code (89 atoms): 4,489 s on 16 vCPUs (AMD EPYC).", "RPBE points that relax a cluster, with the search for lower states (first steps chosen on PET-OMat-S v1.0.0, corrected to them), in the DFT code (89 atoms): 1,656 s on 16 vCPUs (AMD EPYC 9755)."]}